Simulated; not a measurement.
{"series": "On surfaces of Al₂O₃ that end in a halide, a metal atom takes 2 NH₃", "what_changes": "the face or the site", "about": "These values are gathered from the members' own records, and the series may have further members that aren't given here. A pair of members is compared in the methods that have both. The methods disagree on it if two put it in opposite orders, each by more than any stated margin, and it's otherwise too close to tell if one is within that margin. Signs are counted likewise. A percentage is null where the mean size is within the margin. Agreement between methods doesn't show that they're right.", "quantities": [{"quantity": "the energy to take up the last ligand, in eV", "methods_and_checks": ["A model of a step in thermal atomic layer etching. Materials and reagents are varied systematically, so this pair needn't be a known or workable etch. Each value is the energy of its equation's right side less the left, so a large positive one is a very unfavourable step. What isn't in square brackets is a gas. Each gas is the one written molecule, though some would condense or form dimers, as those of Al and Ga do strongly. Plane-wave PAW DFT, with no zero-point terms. Learned potentials proposed the structures, r²SCAN+rVV10 converged them, and any other method is a single point on those. RPBE has no dispersion term, so can put a state that dispersion binds, as it does a large adsorbed molecule, far too high. This sort of step hasn't been checked against measurements on surfaces. With two or more ligands on the atom, one search alone can miss a far lower form. "], "members": [{"member": "amorphous Al₂O₃ with 7.2 F per nm²", "note": "[Al with 1 NH₃] + NH₃ → [Al with 2 NH₃]. With 1 NH₃, 1 of the surface's own F has gone to a new site, and that state's energy includes this, on which the methods can differ much. With 2 NH₃, 1 of the surface's own F has gone to a new site, and that state's energy includes this, on which the methods can differ much. By a learned potential, the surface with 2 NH₃ on its Al atom is metastable by about 0.2 eV. The whole face can rebuild to a lower form. Its own record lists a doubt.", "r²SCAN+rVV10": -0.92, "HSE06-D3(BJ)": -0.85, "rev-vdW-DF2": -0.9, "RPBE": -0.66, "ωB97M-V": -0.86}, {"member": "fluorinated α-Al₂O₃(0001), with 10.2 F per nm²", "note": "[Al with 1 NH₃] + NH₃ → [Al with 2 NH₃]. It starts from a rebuilt surface, 0.97 eV below the prepared one in r²SCAN+rVV10, in which the Al atom has moved 5.5 Å and has 3 F and 3 O as neighbours. With 1 NH₃, 1 of the surface's own F has gone to a new site, and that state's energy includes this, on which the methods can differ much. With 2 NH₃, 2 of the surface's own F have gone to new sites, and that state's energy includes this, on which the methods can differ much. By a learned potential, the surface with 2 NH₃ on its Al atom is metastable by about 0.7 eV. Its own record lists a doubt.", "r²SCAN+rVV10": -1.04, "HSE06-D3(BJ)": -1.02, "rev-vdW-DF2": -0.96, "RPBE": -0.45, "ωB97M-V": -1.0}, {"member": "fluorinated α-Al₂O₃(0001), with 15.3 F per nm²", "note": "One of its states wasn't found as a sound minimum, though it may have one."}], "agreement": {"margin": 0.03, "all methods but RPBE": {"on_each_member's_sign": {"agree": 2, "disagree": 0}, "on_each_pair's_order": {"agree": 1, "disagree": 0}}, "all methods": {"on_each_member's_sign": {"agree": 2, "disagree": 0}, "on_each_pair's_order": {"agree": 0, "disagree": 1}}, "HSE06-D3(BJ) against r²SCAN+rVV10": {"on_each_member's_sign": {"agree": 2, "disagree": 0}, "on_each_pair's_order": {"agree": 1, "disagree": 0}, "mean_difference": 0.045, "mean_absolute_difference_as_percent_of_the_mean_size": 4.6, "mean_absolute_difference_in_changes_between_members_as_percent_of_their_mean_size": 41.7}, "rev-vdW-DF2 against r²SCAN+rVV10": {"on_each_member's_sign": {"agree": 2, "disagree": 0}, "on_each_pair's_order": {"agree": 1, "disagree": 0}, "mean_difference": 0.05, "mean_absolute_difference_as_percent_of_the_mean_size": 5.1, "mean_absolute_difference_in_changes_between_members_as_percent_of_their_mean_size": 50.0}, "ωB97M-V against r²SCAN+rVV10": {"on_each_member's_sign": {"agree": 2, "disagree": 0}, "on_each_pair's_order": {"agree": 1, "disagree": 0}, "mean_difference": 0.05, "mean_absolute_difference_as_percent_of_the_mean_size": 5.1, "mean_absolute_difference_in_changes_between_members_as_percent_of_their_mean_size": 16.7}, "RPBE against r²SCAN+rVV10": {"on_each_member's_sign": {"agree": 2, "disagree": 0}, "on_each_pair's_order": {"agree": 0, "disagree": 1}, "mean_difference": 0.425, "mean_absolute_difference_as_percent_of_the_mean_size": 43.4, "mean_absolute_difference_in_changes_between_members_as_percent_of_their_mean_size": 275.0}}}, {"quantity": "the energy for the atom to leave with its ligands, in eV", "methods_and_checks": ["A model of a step in thermal atomic layer etching. Materials and reagents are varied systematically, so this pair needn't be a known or workable etch. Each value is the energy of its equation's right side less the left, so a large positive one is a very unfavourable step. What isn't in square brackets is a gas. Each gas is the one written molecule, though some would condense or form dimers, as those of Al and Ga do strongly. Plane-wave PAW DFT, with no zero-point terms. Learned potentials proposed the structures, r²SCAN+rVV10 converged them, and any other method is a single point on those. RPBE has no dispersion term, so can put a state that dispersion binds, as it does a large adsorbed molecule, far too high. This sort of step hasn't been checked against measurements on surfaces. With two or more ligands on the atom, one search alone can miss a far lower form. "], "members": [{"member": "amorphous Al₂O₃ with 7.2 F per nm²", "note": "[Al with 2 NH₃] → [vacancy] + AlF₃(NH₃)₂. With 2 NH₃, 1 of the surface's own F has gone to a new site, and that state's energy includes this, on which the methods can differ much. By a learned potential, the surface with 2 NH₃ on its Al atom is metastable by about 0.2 eV. The whole face can rebuild to a lower form. Its own record lists a doubt.", "r²SCAN+rVV10": 3.04, "HSE06-D3(BJ)": 2.96, "rev-vdW-DF2": 2.6, "RPBE": 1.34, "ωB97M-V": 2.92}, {"member": "fluorinated α-Al₂O₃(0001), with 10.2 F per nm²", "note": "[Al with 2 NH₃] → [vacancy] + AlF₃(NH₃)₂. It starts from a rebuilt surface, 0.97 eV below the prepared one in r²SCAN+rVV10, in which the Al atom has moved 5.5 Å and has 3 F and 3 O as neighbours. With 2 NH₃, 2 of the surface's own F have gone to new sites, and that state's energy includes this, on which the methods can differ much. By a learned potential, the surface with 2 NH₃ on its Al atom is metastable by about 0.7 eV. Its own record lists a doubt.", "r²SCAN+rVV10": 4.67, "HSE06-D3(BJ)": 4.63, "rev-vdW-DF2": 4.19, "RPBE": 2.79, "ωB97M-V": 4.54}, {"member": "fluorinated α-Al₂O₃(0001), with 15.3 F per nm²", "note": "[Al with 2 NH₃] → [vacancy] + AlF₃(NH₃)₂. With 2 NH₃, the Al atom has moved 1.6 Å from its site, and is already partly removed. Its own record lists a doubt.", "r²SCAN+rVV10": 2.5, "HSE06-D3(BJ)": 2.24, "rev-vdW-DF2": 1.95, "RPBE": 0.24, "ωB97M-V": 2.44}], "agreement": {"margin": 0.03, "all methods but RPBE": {"on_each_member's_sign": {"agree": 3, "disagree": 0}, "on_each_pair's_order": {"agree": 3, "disagree": 0}}, "all methods": {"on_each_member's_sign": {"agree": 3, "disagree": 0}, "on_each_pair's_order": {"agree": 3, "disagree": 0}}, "HSE06-D3(BJ) against r²SCAN+rVV10": {"on_each_member's_sign": {"agree": 3, "disagree": 0}, "on_each_pair's_order": {"agree": 3, "disagree": 0}, "mean_difference": -0.127, "mean_absolute_difference_as_percent_of_the_mean_size": 3.7, "mean_absolute_difference_in_changes_between_members_as_percent_of_their_mean_size": 10.1}, "rev-vdW-DF2 against r²SCAN+rVV10": {"on_each_member's_sign": {"agree": 3, "disagree": 0}, "on_each_pair's_order": {"agree": 3, "disagree": 0}, "mean_difference": -0.49, "mean_absolute_difference_as_percent_of_the_mean_size": 14.4, "mean_absolute_difference_in_changes_between_members_as_percent_of_their_mean_size": 5.1}, "ωB97M-V against r²SCAN+rVV10": {"on_each_member's_sign": {"agree": 3, "disagree": 0}, "on_each_pair's_order": {"agree": 3, "disagree": 0}, "mean_difference": -0.103, "mean_absolute_difference_as_percent_of_the_mean_size": 3.0, "mean_absolute_difference_in_changes_between_members_as_percent_of_their_mean_size": 3.2}, "RPBE against r²SCAN+rVV10": {"on_each_member's_sign": {"agree": 3, "disagree": 0}, "on_each_pair's_order": {"agree": 3, "disagree": 0}, "mean_difference": -1.95, "mean_absolute_difference_as_percent_of_the_mean_size": 57.2, "mean_absolute_difference_in_changes_between_members_as_percent_of_their_mean_size": 25.8}}}, {"quantity": "the energy of the whole removal from this site, in eV", "methods_and_checks": ["A model of a step in thermal atomic layer etching. Materials and reagents are varied systematically, so this pair needn't be a known or workable etch. Each value is the energy of its equation's right side less the left, so a large positive one is a very unfavourable step. What isn't in square brackets is a gas. Each gas is the one written molecule, though some would condense or form dimers, as those of Al and Ga do strongly. Plane-wave PAW DFT, with no zero-point terms. Learned potentials proposed the structures, r²SCAN+rVV10 converged them, and any other method is a single point on those. RPBE has no dispersion term, so can put a state that dispersion binds, as it does a large adsorbed molecule, far too high. This sort of step hasn't been checked against measurements on surfaces. With two or more ligands on the atom, one search alone can miss a far lower form. "], "members": [{"member": "amorphous Al₂O₃ with 7.2 F per nm²", "note": "[surface] + 2 NH₃ → [vacancy] + AlF₃(NH₃)₂. The whole face can rebuild to a lower form. Its own record lists a doubt.", "r²SCAN+rVV10": 0.48, "HSE06-D3(BJ)": 0.5, "rev-vdW-DF2": 0.21, "RPBE": -0.36, "ωB97M-V": 0.44}, {"member": "fluorinated α-Al₂O₃(0001), with 10.2 F per nm²", "note": "[surface] + 2 NH₃ → [vacancy] + AlF₃(NH₃)₂. It starts from a rebuilt surface, 0.97 eV below the prepared one in r²SCAN+rVV10, in which the Al atom has moved 5.5 Å and has 3 F and 3 O as neighbours. Its own record lists a doubt.", "r²SCAN+rVV10": 1.61, "HSE06-D3(BJ)": 1.57, "rev-vdW-DF2": 1.34, "RPBE": 0.75, "ωB97M-V": 1.59}, {"member": "fluorinated α-Al₂O₃(0001), with 15.3 F per nm²", "note": "[surface] + 2 NH₃ → [vacancy] + AlF₃(NH₃)₂. Its own record lists a doubt.", "r²SCAN+rVV10": 2.01, "HSE06-D3(BJ)": 1.89, "rev-vdW-DF2": 1.46, "RPBE": 0.34, "ωB97M-V": 1.96}], "agreement": {"margin": 0.03, "all methods but RPBE": {"on_each_member's_sign": {"agree": 3, "disagree": 0}, "on_each_pair's_order": {"agree": 3, "disagree": 0}}, "all methods": {"on_each_member's_sign": {"agree": 2, "disagree": 1}, "on_each_pair's_order": {"agree": 2, "disagree": 1}}, "HSE06-D3(BJ) against r²SCAN+rVV10": {"on_each_member's_sign": {"agree": 3, "disagree": 0}, "on_each_pair's_order": {"agree": 3, "disagree": 0}, "mean_difference": -0.0467, "mean_absolute_difference_as_percent_of_the_mean_size": 4.4, "mean_absolute_difference_in_changes_between_members_as_percent_of_their_mean_size": 9.2}, "rev-vdW-DF2 against r²SCAN+rVV10": {"on_each_member's_sign": {"agree": 3, "disagree": 0}, "on_each_pair's_order": {"agree": 3, "disagree": 0}, "mean_difference": -0.363, "mean_absolute_difference_as_percent_of_the_mean_size": 26.6, "mean_absolute_difference_in_changes_between_members_as_percent_of_their_mean_size": 18.3}, "ωB97M-V against r²SCAN+rVV10": {"on_each_member's_sign": {"agree": 3, "disagree": 0}, "on_each_pair's_order": {"agree": 3, "disagree": 0}, "mean_difference": -0.0367, "mean_absolute_difference_as_percent_of_the_mean_size": 2.7, "mean_absolute_difference_in_changes_between_members_as_percent_of_their_mean_size": 2.0}, "RPBE against r²SCAN+rVV10": {"on_each_member's_sign": {"agree": 2, "disagree": 1}, "on_each_pair's_order": {"agree": 2, "disagree": 1}, "mean_difference": -1.12, "mean_absolute_difference_as_percent_of_the_mean_size": 82.2, "mean_absolute_difference_in_changes_between_members_as_percent_of_their_mean_size": 54.2}}}]}